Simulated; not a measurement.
{"series": "Adsorption of HfCp(NMe2)3 on bixbyite In₂O₃(111)", "what_changes": "how the surface is ended", "about": "These values are gathered from the members' own records, and the series may have further members that aren't given here. A pair of members is compared in the methods that have both. The methods disagree on it if two put it in opposite orders, each by more than any stated margin, and it's otherwise too close to tell if one is within that margin. Signs are counted likewise. A percentage is null where the mean size is within the margin. Agreement between methods doesn't show that they're right.", "quantities": [{"quantity": "adsorption energy, in eV", "methods_and_checks": ["Plane-wave PAW DFT, with one adsorbate in a periodic slab's cell. A learned potential proposed the poses, r²SCAN+rVV10 relaxed the best, and the other functionals took its lowest structure, which they relaxed again on metals and left as it was elsewhere, so another form may be lower in them. Each value is for the lowest structure found in which the adsorbate stays whole, counted from the clean slab and the free adsorbate, and is negative for binding. A member that reacted in every start, or in effect in its lowest structure, is missing. Reactions weren't searched for and no barrier was calculated, so a member with no remark on a lower product may be only metastable too. Members can also differ in their cell, as each one's coverage shows, and unlike surfaces in their slab's thickness and in how fully they're ended."], "members": [{"member": "bare bixbyite In₂O₃(111)", "note": "0.6 per nm²; Hf bonded to the surface's O at 2.20 Å; its class is unchecked against measurements; its own record has a doubt", "r²SCAN+rVV10": -2.7, "rev-vdW-DF2": -1.99, "RPBE-D3": -1.81, "HSE06-D3": -2.75, "ωB97M-V": -2.87}, {"member": "fluorinated bixbyite In₂O₃(111), with 3.4 bridging F per nm²", "note": "0.6 per nm²; Hf bonded to the surface's F at 2.10 Å, with 1 In–F bond of the slab opened; its class is unchecked against measurements", "r²SCAN+rVV10": -2.64, "rev-vdW-DF2": -1.98, "RPBE-D3": -1.8, "HSE06-D3": -2.61, "ωB97M-V": -2.79}, {"member": "hydroxylated bixbyite In₂O₃(111), with 3.4 bridging OH per nm²", "note": "0.6 per nm²; Hf bonded to the surface's O at 2.10 Å, with 1 In–O bond of the slab opened; its class is unchecked against measurements", "r²SCAN+rVV10": -1.68, "rev-vdW-DF2": -0.99, "RPBE-D3": -0.91, "HSE06-D3": -1.69, "ωB97M-V": -1.81}], "agreement": {"margin": 0.05, "all methods": {"on_each_member's_sign": {"agree": 3, "disagree": 0}, "on_each_pair's_order": {"agree": 2, "disagree": 0, "too_close_to_tell": 1}}, "rev-vdW-DF2 against r²SCAN+rVV10": {"on_each_member's_sign": {"agree": 3, "disagree": 0}, "on_each_pair's_order": {"agree": 2, "disagree": 0, "too_close_to_tell": 1}, "mean_difference": 0.687, "mean_absolute_difference_as_percent_of_the_mean_size": 29.3, "mean_absolute_difference_in_changes_between_members_as_percent_of_their_mean_size": 4.9}, "RPBE-D3 against r²SCAN+rVV10": {"on_each_member's_sign": {"agree": 3, "disagree": 0}, "on_each_pair's_order": {"agree": 2, "disagree": 0, "too_close_to_tell": 1}, "mean_difference": 0.833, "mean_absolute_difference_as_percent_of_the_mean_size": 35.6, "mean_absolute_difference_in_changes_between_members_as_percent_of_their_mean_size": 11.8}, "HSE06-D3 against r²SCAN+rVV10": {"on_each_member's_sign": {"agree": 3, "disagree": 0}, "on_each_pair's_order": {"agree": 3, "disagree": 0}, "mean_difference": -0.01, "mean_absolute_difference_as_percent_of_the_mean_size": 1.3, "mean_absolute_difference_in_changes_between_members_as_percent_of_their_mean_size": 7.8}, "ωB97M-V against r²SCAN+rVV10": {"on_each_member's_sign": {"agree": 3, "disagree": 0}, "on_each_pair's_order": {"agree": 3, "disagree": 0}, "mean_difference": -0.15, "mean_absolute_difference_as_percent_of_the_mean_size": 6.4, "mean_absolute_difference_in_changes_between_members_as_percent_of_their_mean_size": 3.9}}}]}